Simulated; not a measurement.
{"what": "Reduction of Cu(II) with 3 × phosphate, at a net charge of −1, to Cu(I), with no proton", "ligand": {"name": "phosphate", "as_a_neutral_molecule": "H₃PO₄", "SMILES_without_its_movable_protons,_and_with_its_donors_numbered": "[O-:1]P([O-:2])([O-:3])=[O:4]"}, "about": "An equilibrium in water at 25 °C and infinite dilution, of the sort that decides what wet etches, cleans and polishes dissolve and keep in solution. A complex here has one central atom, and is given in its lowest form found, with whatever number of bound waters that has. Ions and ligands are crossed to fill series, so many of these species would really precipitate, polymerise or react further, or form too slowly to be seen, and none of that is considered.", "series": ["Reduction of M(II) with 3 × phosphate, at a net charge of −1, to M(I), with no proton", "Reduction of Cu(II) with 3 × L, at a net charge of −1, to Cu(I), with no proton", "Reduction of Cu(II) with n × phosphate, at a net charge of +2 − n, to Cu(I), with no proton", "Reduction of Cu(II) with 3 × phosphate, at a net charge of q, to Cu(I), with no proton"], "method": "The learned potential OrbMol-v2, with a cheap continuum and corrections from DFT, searched the number of bound waters, the donors, the protons' places, the shape and the conformation. The lowest forms were then relaxed in B3LYP-D4 by PySCF, in C-PCM water with SMD's radii, with def2-SVP on H to F, def2-TZVP on heavier atoms (less the main groups' f functions), and diffuse functions on N, chalcogens and halogens.", "no_result": "No stable form of Cu(I) with 3 × phosphate, at a net charge of −2, was found. As DFT relaxed it: in 9 attempts, a ligand came off the centre. That doesn't show that there is none.", "run_times": ["a search by a learned potential (OrbMol-v2, with a cheap continuum), with single points and forces by B3LYP-D4 in C-PCM water in PySCF, 2 runs (25 to 31 atoms): 829 to 2,645 s each on 16 vCPUs (Intel Xeon).", "relaxation of the likeliest forms by B3LYP-D4 in C-PCM water, in PySCF, 3 runs (25 to 31 atoms): 1,157 to 4,608 s each on 16 vCPUs (AMD EPYC).", "a search by a learned potential (OrbMol-v2, with a cheap continuum and a closed-shell stand-in for the centre), with single points and forces by B3LYP-D4 in C-PCM water in PySCF (31 atoms): 3,456 s on 16 vCPUs (Intel Xeon).", "a search by a learned potential (OrbMol-v2, with a cheap continuum), with single points by B3LYP-D4 in C-PCM water in PySCF (3 atoms): 18 s on 8 vCPUs (AMD EPYC).", "relaxation of the likeliest forms by B3LYP-D4 in C-PCM water, in PySCF (3 atoms): 17 s on 4 vCPUs (AMD EPYC).", "vibrations by B3LYP-D4 in C-PCM water, in PySCF, 2 runs (2 to 3 atoms): 5 to 7 s each on 4 vCPUs (AMD EPYC).", "def2-TZVPD single points in PySCF, in four functionals in SMD water, and in ωB97M-V also in C-PCM and a vacuum, 2 runs (2 to 3 atoms): 5 to 11 s each on 4 vCPUs (AMD EPYC).", "def2-TZVPD single points in PySCF, in four functionals in SMD water, and in ωB97M-V also in C-PCM and a vacuum (28 atoms): 2,181 s on 8 vCPUs (AMD EPYC).", "def2-TZVPD single points in PySCF, in four functionals in SMD water, and in ωB97M-V also in C-PCM and a vacuum (31 atoms): 1,342 s on 16 vCPUs (AMD EPYC).", "vibrations by B3LYP-D4 in C-PCM water, in PySCF, 4 runs (28 to 31 atoms): 938 to 1,489 s each on 32 vCPUs (AMD EPYC).", "a search for forms with more bound waters by a learned potential (OrbMol-v2, with a cheap continuum), with single points by B3LYP-D4 in C-PCM water in PySCF (31 atoms): 164 s on 16 vCPUs (AMD EPYC).", "a search of outer waters by a learned potential (OrbMol-v2, with a cheap continuum), 2 runs (64 to 67 atoms): 875 to 1,261 s each on 32 vCPUs (AMD EPYC, Intel Xeon).", "relaxation with outer waters by B3LYP-D4 in C-PCM water, in PySCF, 4 runs (64 to 67 atoms): 1,703 to 3,483 s each on 32 vCPUs (AMD EPYC, Intel Xeon).", "a search of outer waters by a learned potential (OrbMol-v2, with a cheap continuum), with a closed-shell stand-in for the centre, 2 runs (64 to 67 atoms): 1,819 to 2,168 s each on 32 vCPUs (AMD EPYC).", "def2-TZVPD single points in PySCF, in three functionals in SMD water (64 atoms): 2,394 s on 60 vCPUs (Intel Xeon).", "vibrations with outer waters by B3LYP-D4 in C-PCM water, in PySCF, 8 runs (64 atoms): 2,820 to 5,399 s each on 32 vCPUs (AMD EPYC, Intel Xeon).", "relaxation by B3LYP-D4 in C-PCM water, in PySCF (2 atoms): 17 s on 4 vCPUs (AMD EPYC)."]}